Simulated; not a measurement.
{"material": "P6/mmm TaB₂(0001) on 6H SiC(0001)B", "family": "metals on semiconductors and insulators", "design": {"substrate": "SiC 6H", "film": "TaB2", "fit": 1}, "method": "One abrupt interface between two stoichiometric slabs in vacuum, at 0 K, with the film strained to the substrate. Indices are on the axes of each space group's standard setting. Each crystal was relaxed beforehand in r²SCAN+rVV10 in VASP. The learned potential PET-MAD ranked its faces and endings, and with D3 chose the arrangement, and but for magnetic metals and some other magnets set the film's thinning and inner displacements and each slab's far face, which DFT holds as they are. r²SCAN+rVV10 in our DFT code (PAW, 480 eV, dipole correction) relaxed up to 6 Å on each side of the interface, and the same atoms of each slab alone, for up to three pairs of endings. The values are those of the pair with the highest work of separation less the cost of its two cuts, which is the potential's less what the bare slabs gain in DFT. Band edges are those of the unstrained bulk crystals in HSE06, plus any spin–orbit shift from r²SCAN in VASP, lined up by the atoms' potentials in each slab's middle, and followed to the interface along any field there.", "check_against_measurements": {"summary": "The barriers were compared with published measurements on 249 pairs, whatever face was measured and with a pair's two barriers related by its measured gap, and were 0.45 eV off for electrons and 0.53 for holes (root mean square), with the largest misses on wide gaps. Their differences between two substrates under one metal beat predicting none, though for electrons only narrowly without the gaps of over 5 eV, but those between two metals on one substrate didn't: they were 0.44 eV off against 0.38, though 70% of those measured at 0.2 eV or more had the right sign. The works were compared with those of 62 pairs, mostly from liquid drops on ceramics or glass and then raised by 28% (the median by which the solid metals' calculated surface energies exceed their liquids' measured surface tensions), and were 0.76 J/m² too high on average, most of all on nitrides, SiC and diamond, and their differences were worse than predicting none (1.04 against 0.54 J/m²). The dipole is unchecked. Where two metals' barriers were calculated to differ by 0.65 eV or more, the measured difference was typically a third of that, so a ranking of metals is the calculation's, and may not hold in real contacts. The 25 electron barriers that were calculated at 0.6 eV or less, with 1.5 eV or more for holes, were 0.5 eV too low on average. About a fifth of the library was added after this comparison: most of its magnets, ordered alloys and semimetals, every crystal of over 24 atoms, and those with Pr, Nd or a noble gas. Eleven electron barriers with those metals, seven of them Cr's, were then 0.77 eV off, or 0.43 without Cr on BN, which was 2.2 eV too low. Three more were stopped unfinished.", "properties": {"electron barrier": {"bar": "missed, with an error in a change of substrate of 0.63 eV, against a bar of 0.40 and 1.31 for predicting no change", "least_change_taken_as_resolved": "0.65 eV"}, "hole barrier": {"bar": "missed, with an error in a change of substrate of 0.80 eV, against a bar of 0.40 and 1.71 for predicting no change", "least_change_taken_as_resolved": "0.8 eV"}}, "failed": {"a barrier's change between two metals on one substrate": "an error of 0.44 eV, against a bar of 0.40 and 0.38 for predicting no change", "work of separation": "an error in a change of 1.04 J/m², against a bar of 0.45 and 0.54 for predicting no change"}}, "known_limit": "Against measurements of liquid metals on crystals with a gap, this method's works of separation did worse than predicting no change. They are those of ideal, clean faces, and can be many times the measured ones, above all on diamond, SiC and nitrides.", "warnings": ["Nothing tests how far the two crystals would react in time, or whether this interface could be grown. Other faces, endings or oxygen contents can give very different values."], "caution": "Some of these results are doubtful; see the notes after them.", "substrate": {"formula": "SiC", "space_group": "P6_3mc (6H)", "lattice_lengths_A": [3.074, 3.074, 15.086], "face": "(0001)B", "cells_in_the_ending": 4, "outer_planes_before_relaxing": "C₃, Si₄ at 0.6 Å, C₄ at 2.5 Å", "on_the_relaxed_bare_face": "each element's outermost atom lies at a depth of 0.0 Å for C and 0.5 Å for Si", "hse06_gap_eV": 2.91, "r2scan_rvv10_gap_without_spin_orbit_coupling_eV": 2.36, "spin_orbit_coupling_included": false, "bare_ionisation_energy_eV": 7.38, "bare_electron_affinity_eV": 4.46}, "film": {"formula": "TaB2", "space_group": "P6/mmm", "lattice_lengths_A": [3.082, 3.082, 3.31], "face": "(0001)", "cells_in_the_ending": 1, "outer_planes_before_relaxing": "Ta, B₂ at 1.7 Å", "on_the_relaxed_bare_face": "each element's outermost atom lies at a depth of 0.0 Å for Ta and 1.5 Å for B", "note": "The lattice lengths are the unstrained crystal's, and the bare levels the strained film's.", "bare_work_function_eV": 4.91}, "fit": "4 cells of TaB₂(0001) on 4 of SiC(0001)B, with [2-1-10] along [11-20], in 32.7 Å² and 120 atoms; the film is strained by −0.2% and −0.2% in the plane and +0.4% along its normal", "values": {"electron_barrier_eV": 0.61, "hole_barrier_eV": 2.31, "work_of_separation_J_per_m2": 5.32, "shortest_distance_across_A": 2.36, "interface_dipole_eV": -0.16}, "standard_errors": {}, "definitions": {"electron_barrier_eV": "The substrate's conduction edge less the Fermi level.", "hole_barrier_eV": "The Fermi level less the substrate's valence edge.", "work_of_separation_J_per_m2": "The energy to part the interface into two relaxed slabs, with the film still strained.", "shortest_distance_across_A": "The shortest distance between an atom of the substrate and one of the film.", "interface_dipole_eV": "How far joining raises the film's levels against the substrate's, from where a common vacuum level puts them."}, "search": ["the learned potential PET-MAD, with D3's dispersion, relaxed 48 placings of 6 pairs of endings, and has a work of separation of 5.53 J/m² for this one", "SiC(0001)B is made neutral by a partly filled outer plane, and ends, before relaxing and in 4 cells of its face, in C₃, Si₄ at 0.6 Å, C₄ at 2.5 Å", "TaB₂ ends, before relaxing and in one cell of its face, in Ta, B₂ at 1.7 Å"], "other_endings": ["in the same DFT with SiC ending in Si, C₄ at 1.9 Å, Si₄ at 2.5 Å, which ranks 1.10 J/m² behind: electron barrier 1.00 eV, hole barrier 1.91 eV, dipole +0.97 eV and work of separation 4.02 J/m², with a bare ionisation energy of 5.85 eV for SiC and Ta–C nearest across (its joined cell's furthest atom, of Si, moved 2.04 Å; less sure, for a field in a slab, states deep in a bare slab's gap, a rearranged joined cell and a rearranged bare slab)", "in the same DFT with SiC ending in Si, C₄ at 1.9 Å, Si₄ at 2.5 Å, which ranks 1.17 J/m² behind: electron barrier 0.98 eV, hole barrier 1.93 eV, dipole +1.06 eV and work of separation 3.97 J/m², with a bare ionisation energy of 5.78 eV for SiC and Ta–C nearest across (its joined cell's furthest atom, of Si, moved 2.03 Å; less sure, for states deep in a bare slab's gap, a rearranged joined cell and a rearranged bare slab)"], "bonding": "shortest distance across 2.36 Å (Ta–C, the film's atom first); contacts within 1.17 times their covalent radii and 0.7 Å of both atoms' shortest: Ta–C 27.5 per nm² at 2.36–2.39 Å, Ta–Si 36.7 per nm² at 2.70–2.90 Å", "structure": {"cell_A": [[6.149, 0.0, 0.0], [-3.074, 5.325, 0.0], [0.0, 0.0, 48.0]], "symbols": "C Si Si Si Si C C C C Si Si Si Si C C C C Si Si Si Si C C C C Si Si Si Si C C C C Si Si Si Si C C C C Si Si Si Si C C C C Si Si Si Si C C C C Si Si Si Si C C C C Si Si Si Si C C C B B Ta B B Ta B B Ta B B Ta B B Ta B B Ta B B Ta B B Ta B B Ta B B Ta B B Ta B B Ta B B Ta B B Ta B B Ta B B Ta", "substrate_atoms": 72, "positions_from_the_learned_potential_A": [[-1.54, 4.44, 6.7], [4.61, 0.89, 7.34], [3.13, 3.59, 7.59], [1.54, 0.82, 7.59], [-0.06, 3.59, 7.59], [1.54, 4.45, 8.05], [3.09, 1.77, 8.05], [-1.54, 4.44, 8.41], [-0.01, 1.77, 8.05], [1.54, 4.44, 10.02], [3.08, 1.77, 10.02], [-1.54, 4.44, 10.19], [-0.01, 1.77, 10.02], [6.13, 0.01, 10.67], [4.61, 2.64, 10.67], [3.09, 0.01, 10.67], [1.54, 2.66, 10.62], [0.0, 0.0, 12.57], [-1.54, 2.66, 12.57], [3.07, -0.0, 12.57], [1.54, 2.66, 12.57], [1.54, 4.44, 13.2], [3.07, 1.77, 13.2], [-1.54, 4.44, 13.2], [-0.0, 1.77, 13.2], [1.54, 4.44, 15.08], [3.07, 1.77, 15.08], [-1.54, 4.44, 15.08], [-0.0, 1.77, 15.08], [4.61, 0.89, 15.71], [3.07, 3.55, 15.71], [1.54, 0.89, 15.71], [-0.0, 3.55, 15.71], [4.61, 0.89, 17.6], [3.07, 3.55, 17.6], [1.54, 0.89, 17.6], [-0.0, 3.55, 17.6], [0.0, 0.0, 18.22], [-1.54, 2.66, 18.22], [3.07, -0.0, 18.22], [1.54, 2.66, 18.22], [0.0, 0.0, 20.11], [-1.54, 2.66, 20.11], [3.07, -0.0, 20.11], [1.54, 2.66, 20.11], [4.61, 0.89, 20.74], [3.07, 3.55, 20.74], [1.54, 0.89, 20.74], [-0.0, 3.55, 20.74], [4.61, 0.89, 22.63], [3.07, 3.55, 22.63], [1.54, 0.89, 22.63], [-0.0, 3.55, 22.63], [1.54, 4.44, 23.25], [3.07, 1.77, 23.26], [-1.54, 4.44, 23.26], [0.0, 1.77, 23.26], [1.54, 4.44, 25.11], [3.07, 1.77, 25.13], [-1.54, 4.44, 25.13], [0.0, 1.77, 25.12], [3.06, 5.32, 25.77], [4.61, 2.66, 25.72], [0.02, 5.32, 25.77], [1.54, 2.68, 25.76], [3.02, 5.29, 27.65], [-1.54, 2.66, 27.56], [0.06, 5.29, 27.65], [1.54, 2.73, 27.64], [3.08, 1.78, 28.25], [-1.54, 4.43, 28.25], [-0.0, 1.78, 28.25], [1.54, 2.66, 41.3], [0.0, 1.77, 41.3], [0.0, 3.55, 39.67], [1.54, 2.66, 38.03], [0.0, 1.78, 38.03], [0.0, 3.55, 36.38], [1.54, 2.66, 34.72], [0.0, 1.78, 34.72], [-0.0, 3.55, 33.06], [1.54, 2.67, 31.45], [0.0, 1.78, 31.42], [0.03, 3.57, 29.82], [-1.53, 2.66, 41.3], [3.08, 1.77, 41.3], [3.08, 3.55, 39.67], [-1.54, 2.66, 38.03], [3.07, 1.78, 38.03], [3.08, 3.55, 36.38], [-1.54, 2.66, 34.72], [3.08, 1.78, 34.72], [3.08, 3.55, 33.06], [-1.54, 2.66, 31.4], [3.07, 1.78, 31.42], [3.05, 3.57, 29.82], [0.0, 5.32, 41.3], [-1.53, 4.44, 41.3], [1.54, 0.89, 39.67], [3.07, 0.0, 38.03], [-1.54, 4.44, 38.03], [1.54, 0.89, 36.38], [3.08, 0.0, 34.72], [-1.54, 4.44, 34.72], [1.54, 0.89, 33.06], [0.0, 5.32, 31.45], [-1.54, 4.44, 31.42], [1.54, 0.89, 29.88], [-3.07, 5.32, 41.3], [1.54, 4.44, 41.3], [4.61, 0.89, 39.67], [0.0, 0.0, 38.03], [1.54, 4.44, 38.03], [4.61, 0.89, 36.38], [0.0, 0.0, 34.72], [1.54, 4.44, 34.72], [4.61, 0.89, 33.06], [3.07, 5.32, 31.45], [1.54, 4.44, 31.42], [4.61, 0.86, 29.82]], "relaxed_positions_A": [[-1.54, 4.44, 6.7], [4.61, 0.89, 7.34], [3.13, 3.59, 7.59], [1.54, 0.82, 7.59], [-0.06, 3.59, 7.59], [1.54, 4.45, 8.05], [3.09, 1.77, 8.05], [-1.54, 4.44, 8.41], [-0.01, 1.77, 8.05], [1.54, 4.44, 10.02], [3.08, 1.77, 10.02], [-1.54, 4.44, 10.19], [-0.01, 1.77, 10.02], [6.13, 0.01, 10.67], [4.61, 2.64, 10.67], [3.09, 0.01, 10.67], [1.54, 2.66, 10.62], [0.0, 0.0, 12.57], [-1.54, 2.66, 12.57], [3.07, 0.0, 12.57], [1.54, 2.66, 12.57], [1.54, 4.44, 13.2], [3.07, 1.77, 13.2], [-1.54, 4.44, 13.2], [0.0, 1.77, 13.2], [1.54, 4.44, 15.08], [3.07, 1.77, 15.08], [-1.54, 4.44, 15.08], [0.0, 1.77, 15.08], [4.61, 0.89, 15.71], [3.07, 3.55, 15.71], [1.54, 0.89, 15.71], [0.0, 3.55, 15.71], [4.61, 0.89, 17.6], [3.07, 3.55, 17.6], [1.54, 0.89, 17.6], [0.0, 3.55, 17.6], [0.0, 0.0, 18.22], [-1.54, 2.66, 18.22], [3.07, 0.0, 18.22], [1.54, 2.66, 18.22], [0.0, 0.0, 20.11], [-1.54, 2.66, 20.11], [3.07, 0.0, 20.11], [1.54, 2.66, 20.11], [4.61, 0.89, 20.74], [3.07, 3.55, 20.74], [1.54, 0.89, 20.74], [0.0, 3.55, 20.74], [4.61, 0.89, 22.63], [3.07, 3.55, 22.63], [1.54, 0.89, 22.63], [0.0, 3.55, 22.63], [1.54, 4.44, 23.24], [3.07, 1.77, 23.26], [-1.54, 4.44, 23.26], [0.0, 1.77, 23.25], [1.54, 4.44, 25.12], [3.06, 1.77, 25.15], [-1.54, 4.45, 25.15], [0.01, 1.77, 25.14], [3.06, 5.32, 25.76], [4.61, 2.66, 25.72], [0.01, 5.32, 25.76], [1.54, 2.68, 25.76], [2.95, 5.25, 27.67], [-1.54, 2.66, 27.57], [0.12, 5.25, 27.67], [1.54, 2.81, 27.67], [3.08, 1.78, 28.25], [-1.54, 4.43, 28.25], [-0.0, 1.78, 28.26], [1.54, 2.66, 41.3], [-0.0, 1.78, 41.3], [-0.0, 3.55, 39.67], [1.53, 2.67, 38.03], [-0.0, 1.78, 38.03], [-0.0, 3.55, 36.38], [1.53, 2.67, 34.72], [-0.0, 1.78, 34.72], [-0.01, 3.55, 33.07], [1.53, 2.67, 31.44], [0.01, 1.77, 31.4], [0.03, 3.58, 29.79], [-1.54, 2.66, 41.3], [3.07, 1.78, 41.3], [3.07, 3.55, 39.67], [-1.54, 2.67, 38.03], [3.07, 1.78, 38.03], [3.07, 3.55, 36.38], [-1.54, 2.67, 34.72], [3.07, 1.78, 34.72], [3.08, 3.55, 33.07], [-1.54, 2.67, 31.36], [3.06, 1.77, 31.4], [3.03, 3.58, 29.79], [-0.0, 5.33, 41.3], [-1.54, 4.44, 41.3], [1.53, 0.89, 39.67], [3.07, 0.0, 38.03], [-1.54, 4.44, 38.03], [1.53, 0.89, 36.38], [3.07, 0.0, 34.72], [-1.54, 4.44, 34.72], [1.53, 0.89, 33.06], [-0.0, 5.33, 31.44], [-1.54, 4.45, 31.4], [1.53, 0.89, 29.84], [-3.08, 5.33, 41.3], [1.53, 4.44, 41.3], [4.61, 0.89, 39.67], [-0.0, 0.0, 38.03], [1.53, 4.44, 38.03], [4.61, 0.89, 36.38], [-0.0, 0.0, 34.72], [1.53, 4.44, 34.72], [4.61, 0.9, 33.07], [3.07, 5.33, 31.44], [1.53, 4.44, 31.37], [4.61, 0.85, 29.79]], "largest_force_eV_per_A": 0.066}, "notes_on_the_results": {"warnings": ["The slab of SiC carries a field, by which its levels are put 0.32 eV higher at the interface than in its middle. The values are less sure for that.", "Alone, the slab of SiC has states deep in its gap, as a face that isn't fully reconstructed does. Its bare levels, the dipole and the work may therefore be far from a real surface's, and so may the line-up where the crystals hardly bond."]}, "run_times": ["structure search with the learned potential PET-MAD and D3 (120 atoms): 579 s on 16 vCPUs (AMD EPYC).", "r²SCAN+rVV10 potentials and edges of a bulk crystal in our DFT code (12 atoms): 10 s on 16 vCPUs (AMD EPYC).", "HSE06 band edges of a bulk crystal in our DFT code (12 atoms): 13 s on 16 vCPUs (Intel Xeon).", "r²SCAN+rVV10 relaxation of a slab in our DFT code, 7 runs (48 to 120 atoms): 67 to 212 s each on 16 vCPUs (AMD EPYC, Intel Xeon).", "r²SCAN+rVV10 single point of a slab in our DFT code, 7 runs (48 to 120 atoms): 42 to 196 s each on 16 vCPUs (AMD EPYC, Intel Xeon)."]}